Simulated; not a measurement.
{"formula": "La2MgTe4", "space_group": "I-42d", "property": "effective masses", "method": {"name": "r²SCAN+rVV10 without spin–orbit coupling or phonons, as the bare bands' conductivity masses, averaged over each edge's carriers at 300 K", "program": "The DFT code and BoltzTraP2 26.3.1", "known_error": "In our tests against HSE06 with spin–orbit coupling, r²SCAN's mean masses were 8% off for the electrons of 12 semiconductors and 13% off for the holes of nine, which were mostly too light."}, "notes": ["A carrier's mass is the harmonic mean over directions.", "The distance to the next band is the least at one k-point, among the states within 0.1 eV of the edge.", "A density-of-states mass gives the effective density of states at 300 K, and can lie under the conductivity mass where a band isn't parabolic.", "Spin–orbit coupling on its heavy atoms can change the masses markedly.", "Spin–orbit coupling splits a degenerate valence top, and can make the holes' density-of-states mass lighter.", "The remaining notes are on the crystal's structure and ground state.", "The gap in r²SCAN+rVV10 is typically 20 to 30% too narrow, by our tests.", "With spin–orbit coupling a gap in r²SCAN+rVV10 is usually too narrow, so it needn't be nearer the real one than the gap without."], "structure": {"cell": {"a": 9.357, "c": 10.041}, "sites": [["Mg", "4a", 0, 0, 0], ["La", "8d", 0.379, 0.25, 0.125], ["Te", "16e", 0.0692, 0.1986, 0.3058]], "relaxed_in": "r²SCAN+rVV10", "starting_structure": "a guess, made by putting other elements into a known structure and scaling its cell"}, "values": {"electron_mass_mₑ": 0.77, "electron_masses_by_direction_mₑ": {"in the ab plane": 0.86, "along c": 0.64}, "electron_density_of_states_mass_mₑ": 0.63, "effective_density_of_conduction_states_at_300_K_per_cm3": 1.2e+19, "conduction_bottom_at": "Γ", "distance_to_the_next_conduction_band_eV": 0.06, "hole_mass_mₑ": 0.71, "hole_masses_by_direction_mₑ": {"in the ab plane": 0.52, "along c": 2.5}, "hole_density_of_states_mass_mₑ": 1.6, "effective_density_of_valence_states_at_300_K_per_cm3": 5e+19, "valence_top_at": "Γ", "distance_to_the_next_valence_band_eV": 0.0}, "ground_state": {"method": "r²SCAN+rVV10", "program": "dft", "energy_above_hull_meV_per_atom": 87, "magnetic_order": "none"}, "notes_on_the_results": {"notes": ["Two bands meet at the valence top, to within 5 meV."]}, "run_times": {"this_property": ["r²SCAN+rVV10 single point with band energies (14 atoms, 3×3×3 k-mesh, bands at 18 k-points): 25 s on 4 vCPUs (AMD EPYC).", "r²SCAN+rVV10 single point with band energies, 5 runs (14 atoms, 3×3×3 k-mesh): from 33 s (bands at 110 k-points) to 62 s (bands at 320 k-points) on 16 vCPUs (AMD EPYC), summing to 4.2 min.", "BoltzTraP2, band interpolation and Boltzmann transport (14 atoms, 6 bands, 600 irreducible k-points): 9 s on 4 vCPUs (Intel Xeon).", "Together these used 69 vCPU-minutes."]}}